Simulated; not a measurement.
{"series": "Adsorption of Mo(C6H6)2 on Si(100)", "what_changes": "how the surface is ended", "about": "These values are gathered from the members' own records, and the series may have further members that aren't given here. A pair of members is compared in the methods that have both. The methods disagree on it if two put it in opposite orders, each by more than any stated margin, and it's otherwise too close to tell if one is within that margin. Signs are counted likewise. A percentage is null where the mean size is within the margin. Agreement between methods doesn't show that they're right.", "quantities": [{"quantity": "adsorption energy, in eV", "methods_and_checks": ["Plane-wave PAW DFT, with one adsorbate in a periodic slab's cell. A learned potential proposed the poses, r²SCAN+rVV10 relaxed the best, and the other functionals took its lowest structure, which they relaxed again on metals and left as it was elsewhere, so another form may be lower in them. Each value is for the lowest structure found in which the adsorbate stays whole, counted from the clean slab and the free adsorbate, and is negative for binding. A member that reacted in every start, or in effect in its lowest structure, is missing. Reactions weren't searched for and no barrier was calculated, so a member with no remark on a lower product may be only metastable too. Members can also differ in their cell, as each one's coverage shows, and unlike surfaces in their slab's thickness and in how fully they're ended."], "members": [{"member": "Si(100)-(2×1), with one Cl on each dimer atom", "note": "0.8 per nm²; no bond to the surface; its class is unchecked against measurements; its own record has a doubt", "r²SCAN+rVV10": -0.93, "rev-vdW-DF2": -0.83, "RPBE-D3": -0.83, "HSE06-D3": -0.8}, {"member": "Si(100)-(2×1), with one H on each dimer atom", "note": "0.8 per nm²; no bond to the surface; its class is unchecked against measurements; its own record has a doubt", "r²SCAN+rVV10": -0.59, "rev-vdW-DF2": -0.57, "RPBE-D3": -0.56, "HSE06-D3": -0.71}, {"member": "Si(100)-(2×1), with one OH and one H on each dimer, and every OH on the same side of the row", "note": "0.8 per nm²; no bond to the surface; counted from a metastable form of the clean slab; its class is unchecked against measurements", "r²SCAN+rVV10": -0.9, "rev-vdW-DF2": -0.8, "RPBE-D3": -0.83, "HSE06-D3": -0.93, "ωB97M-V": -0.98}], "agreement": {"margin": 0.05, "all methods": {"on_each_member's_sign": {"agree": 3, "disagree": 0}, "on_each_pair's_order": {"agree": 2, "disagree": 0, "too_close_to_tell": 1}}, "rev-vdW-DF2 against r²SCAN+rVV10": {"on_each_member's_sign": {"agree": 3, "disagree": 0}, "on_each_pair's_order": {"agree": 2, "disagree": 0, "too_close_to_tell": 1}, "mean_difference": 0.0733, "mean_absolute_difference_as_percent_of_the_mean_size": 9.1, "mean_absolute_difference_in_changes_between_members_as_percent_of_their_mean_size": 23.5}, "RPBE-D3 against r²SCAN+rVV10": {"on_each_member's_sign": {"agree": 3, "disagree": 0}, "on_each_pair's_order": {"agree": 2, "disagree": 0, "too_close_to_tell": 1}, "mean_difference": 0.0667, "mean_absolute_difference_as_percent_of_the_mean_size": 8.3, "mean_absolute_difference_in_changes_between_members_as_percent_of_their_mean_size": 20.6}, "HSE06-D3 against r²SCAN+rVV10": {"on_each_member's_sign": {"agree": 3, "disagree": 0}, "on_each_pair's_order": {"agree": 2, "disagree": 0, "too_close_to_tell": 1}, "mean_difference": -0.00667, "mean_absolute_difference_as_percent_of_the_mean_size": 11.6, "mean_absolute_difference_in_changes_between_members_as_percent_of_their_mean_size": 73.5}}}]}